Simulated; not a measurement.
{"material": "Fd-3m MgAl₂O₄(111) on P6₃mc GaN(11-20)", "family": "junctions of semiconductors and insulators", "design": {"substrate": "GaN", "film": "MgAl2O4", "fit": 1}, "method": "One abrupt interface between two stoichiometric slabs in vacuum, at 0 K, with the film strained to the substrate. Each crystal was relaxed beforehand in r²SCAN+rVV10 in VASP. The learned potential PET-MAD ranked its faces and endings, and with D3 chose the arrangement, and but for a ferromagnet set the film's thinning and inner displacements and each slab's far face, which DFT holds as they are. r²SCAN+rVV10 in our DFT code (PAW, 480 eV, dipole correction) relaxed up to 6 Å on each side of the interface, and the same atoms of each slab alone, for up to three pairs of endings. The values are those of the pair with the highest work of separation less what its two cuts cost in the potential. Band edges are those of the unstrained bulk crystals in HSE06, plus any spin–orbit shift from r²SCAN in VASP, lined up by the atoms' potentials in each slab's middle, and followed to the interface along any field there.", "check_against_measurements": {"summary": "The valence offsets were compared with published measurements on 103 pairs, whatever face was measured, and the conduction offsets on 40, many of them derived from measured gaps. They were 0.91 and 0.93 eV off (root mean square). Half of the valence offsets were within 0.38 eV, but 19 missed by over 1 eV, and the worst by 3.9 eV. Sorted afterwards, those with a face that is said to be made neutral by a partly filled plane, or with a warning of a field, did no better than predicting no change, and those with a gap of over 6 eV were about 1.2 eV off. The work and the dipole are unchecked. About a fifth of the library was added after this comparison: most of its magnets, ordered alloys and semimetals, every crystal of over 24 atoms, and those with Pr, Nd or a noble gas.", "properties": {"valence offset": {"bar": "missed, with a mean error in a change of 0.92 eV, against a bar of 0.35 and 1.76 for predicting no change", "least_change_taken_as_resolved": "0.95 eV"}, "conduction offset": {"bar": "missed, with a mean error in a change of 0.70 eV, against a bar of 0.35 and 1.42 for predicting no change", "least_change_taken_as_resolved": "0.95 eV"}}}, "known_limit": "Our DFT code often warns that a k-mesh, which is shifted off Γ, lacks the crystal's symmetry. For 107 bulk crystals with that warning, the HSE06 gaps were within 0.1 eV of VASP's. Its effect on the slabs is untested.", "warnings": ["Nothing tests whether the two crystals would react, or whether this interface could be grown. Other faces, endings or oxygen contents can give very different values."], "caution": "Some of these results are doubtful; see the notes after them.", "substrate": {"formula": "GaN", "space_group": "P6_3mc", "lattice_lengths_A": [3.182, 3.182, 5.183], "face": "(11-20)", "cells_in_the_ending": 1, "outer_planes_before_relaxing": "Ga₂N₂, Ga₂N₂ at 1.6 Å", "hse06_gap_eV": 3.2, "spin_orbit_coupling_included": true, "bare_ionisation_energy_eV": 6.62, "bare_electron_affinity_eV": 3.43}, "film": {"formula": "MgAl2O4", "space_group": "Fd-3m", "lattice_lengths_A": [8.062, 8.062, 8.062], "face": "(111)", "cells_in_the_ending": 2, "outer_planes_before_relaxing": "Al, Mg₂ at 0.6 Å, O₈ at 1.3 Å, Al₆ at 2.3 Å", "hse06_gap_eV": 7.27, "spin_orbit_coupling_included": false, "bare_ionisation_energy_eV": 5.53, "bare_electron_affinity_eV": -1.74}, "fit": "2 cells of MgAl₂O₄(111) on 2 of GaN(11-20), with [1-10] along [1-100], in 57.1 Å² and 208 atoms; the film is strained by +5.0% and −3.3% in the plane and −0.3% along its normal", "values": {"valence_offset_eV": -0.75, "conduction_offset_eV": 3.32, "work_of_separation_J_per_m2": 1.96, "shortest_distance_across_A": 1.79, "interface_dipole_eV": -1.84, "alignment": "straddling (type I), with the lower conduction edge in GaN and the higher valence edge in GaN"}, "standard_errors": {}, "definitions": {"valence_offset_eV": "The film's valence edge less the substrate's.", "conduction_offset_eV": "The film's conduction edge less the substrate's.", "work_of_separation_J_per_m2": "The energy to part the interface into two relaxed slabs, with the film still strained.", "shortest_distance_across_A": "The shortest distance between an atom of the substrate and one of the film.", "interface_dipole_eV": "How far joining raises the film's levels against the substrate's, from where a common vacuum level puts them."}, "search": ["the learned potential PET-MAD, with D3's dispersion, relaxed 32 placings, and has a work of separation of 1.97 J/m² for this one", "GaN ends, before relaxing and in one cell of its face, in Ga₂N₂, Ga₂N₂ at 1.6 Å", "MgAl₂O₄(111) is made neutral by a partly filled outer plane, and ends, before relaxing and in 2 cells of its face, in Al, Mg₂ at 0.6 Å, O₈ at 1.3 Å, Al₆ at 2.3 Å"], "other_endings": [], "bonding": "shortest distance across 1.79 Å (Al–N, the film's atom first); contacts within 1.17 times their covalent radii and 0.7 Å of both atoms' shortest: Al–N 1.8 per nm² at 1.79 Å, O–Ga 3.5 per nm² at 1.96–2.07 Å, Mg–N 3.5 per nm² at 2.11–2.28 Å, Mg–Ga 5.3 per nm² at 2.69–2.82 Å", "structure": {"cell_A": [[0.0, 5.512, 0.0], [-10.366, 0.0, 0.0], [0.0, 0.0, 50.4]], "symbols": "Ga Ga N N Ga Ga N N Ga Ga N N Ga Ga N N Ga Ga N N Ga Ga N N Ga Ga N N Ga Ga N N Ga Ga N N Ga Ga N N Ga Ga N N Ga Ga N N Ga Ga N N Ga Ga N N Ga Ga N N Ga Ga N N Ga Ga N N Ga Ga N N Ga Ga N N Ga Ga N N Ga Ga N N Ga Ga N N Ga Ga N N Ga Ga N N Al Mg Mg O O O O O O O O Al Al Al Al Al Al O O O O O O O O Mg Mg Al Al Mg Mg O O O O O O O O Al Al Al Al Al Al O O O O O O O O Mg Mg Al Al Mg Mg O O O O O O O O Al Al Al Al Al Al O O O O O O O O Mg Mg Al Al Mg Mg O O O O O O O O Al Al Al Al Al Al O O O O O O O O Mg Mg Al", "substrate_atoms": 96, "positions_from_the_learned_potential_A": [[-0.13, 0.73, 6.96], [-2.72, 4.78, 6.96], [-1.93, 0.93, 6.73], [-4.52, 4.57, 6.73], [-0.0, 3.65, 8.28], [-2.59, 1.86, 8.28], [-1.95, 3.68, 8.32], [-4.54, 1.84, 8.32], [-0.01, 0.91, 9.94], [-2.6, 4.6, 9.93], [-1.96, 0.93, 9.91], [-4.55, 4.58, 9.91], [-0.0, 3.67, 11.5], [-2.59, 1.84, 11.5], [-1.95, 3.67, 11.5], [-4.54, 1.84, 11.5], [-0.0, 0.92, 13.09], [-2.59, 4.59, 13.09], [-1.95, 0.92, 13.09], [-4.54, 4.59, 13.09], [-0.0, 3.67, 14.68], [-2.59, 1.84, 14.68], [-1.95, 3.67, 14.68], [-4.54, 1.84, 14.68], [-0.0, 0.92, 16.28], [-2.59, 4.59, 16.28], [-1.95, 0.92, 16.28], [-4.54, 4.59, 16.28], [-0.0, 3.67, 17.87], [-2.59, 1.84, 17.87], [-1.95, 3.67, 17.87], [-4.54, 1.84, 17.87], [-0.03, 0.91, 19.42], [-2.61, 4.59, 19.48], [-1.97, 0.92, 19.5], [-4.55, 4.58, 19.5], [-0.03, 3.66, 20.93], [-2.6, 1.84, 21.14], [-1.97, 3.69, 21.1], [-4.53, 1.84, 21.07], [-0.1, 0.84, 22.55], [-2.63, 4.6, 22.76], [-2.01, 0.93, 22.83], [-4.56, 4.6, 22.8], [-0.11, 3.47, 23.73], [-2.82, 1.94, 24.58], [-1.85, 3.62, 24.24], [-4.68, 1.85, 24.27], [-5.31, 0.73, 6.96], [-7.9, 4.78, 6.96], [-7.12, 0.93, 6.73], [-9.71, 4.57, 6.73], [-5.18, 3.65, 8.28], [-7.77, 1.86, 8.28], [-7.13, 3.68, 8.32], [-9.72, 1.84, 8.32], [-5.19, 0.91, 9.94], [-7.78, 4.6, 9.93], [-7.14, 0.93, 9.91], [-9.73, 4.58, 9.91], [-5.18, 3.67, 11.5], [-7.77, 1.84, 11.5], [-7.14, 3.67, 11.5], [-9.73, 1.84, 11.5], [-5.18, 0.92, 13.09], [-7.77, 4.59, 13.09], [-7.14, 0.92, 13.09], [-9.73, 4.59, 13.09], [-5.18, 3.67, 14.68], [-7.77, 1.84, 14.68], [-7.14, 3.67, 14.68], [-9.73, 1.84, 14.68], [-5.18, 0.92, 16.28], [-7.77, 4.59, 16.28], [-7.14, 0.92, 16.28], [-9.73, 4.59, 16.28], [-5.18, 3.67, 17.87], [-7.77, 1.84, 17.87], [-7.14, 3.67, 17.87], [-9.73, 1.84, 17.87], [-5.15, 0.92, 19.47], [-7.76, 4.6, 19.43], [-7.11, 0.9, 19.41], [-9.72, 4.61, 19.42], [-5.17, 3.67, 21.13], [-7.78, 1.85, 20.92], [-7.13, 3.67, 21.0], [-9.75, 1.83, 21.01], [-5.12, 0.94, 22.69], [-7.72, 4.63, 22.59], [-7.08, 0.9, 22.49], [-9.68, 4.61, 22.51], [-5.28, 3.67, 24.44], [-7.79, 2.11, 23.69], [-7.14, 3.73, 24.14], [-9.62, 1.82, 23.99], [-7.57, 4.39, 43.67], [-0.64, 4.39, 43.33], [-5.61, 1.64, 43.1], [-1.53, 0.29, 42.61], [-9.12, 4.4, 42.92], [-1.53, 2.98, 42.61], [-6.77, 3.11, 42.89], [-3.87, 1.64, 42.7], [-6.77, 0.17, 42.9], [-4.15, 4.39, 42.61], [-9.32, 1.64, 42.58], [-8.59, 0.32, 41.57], [-5.72, 4.4, 41.66], [-8.59, 2.96, 41.57], [-3.16, 3.02, 41.8], [-0.72, 1.64, 41.74], [-3.16, 0.26, 41.8], [-7.66, 4.4, 40.81], [-2.37, 1.64, 40.67], [-10.1, 2.92, 40.51], [-2.75, 4.39, 40.49], [-10.1, 0.37, 40.51], [-5.04, 0.14, 40.54], [-7.85, 1.64, 40.49], [-5.04, 3.14, 40.54], [-0.88, 4.4, 39.96], [-5.98, 1.64, 39.88], [-4.26, 4.39, 39.36], [-9.49, 1.64, 39.29], [-7.7, 4.39, 38.79], [-2.54, 1.64, 38.78], [-8.76, 0.38, 38.08], [-5.83, 4.4, 38.12], [-8.76, 2.89, 38.08], [-3.58, 3.14, 38.08], [-0.65, 1.64, 38.12], [-3.58, 0.14, 38.08], [-0.9, 4.39, 37.98], [-6.09, 1.64, 37.98], [-5.2, 0.26, 37.0], [-2.61, 4.39, 37.0], [-5.2, 3.02, 37.0], [-0.01, 3.02, 37.0], [-7.79, 1.64, 37.0], [-0.01, 0.26, 37.0], [-4.31, 4.4, 36.02], [-9.49, 1.64, 36.02], [-6.82, 2.89, 35.91], [-9.74, 4.4, 35.88], [-6.82, 0.38, 35.91], [-1.63, 0.14, 35.91], [-4.56, 1.64, 35.88], [-1.64, 3.14, 35.91], [-7.85, 4.39, 35.27], [-2.66, 1.64, 35.27], [-0.88, 4.4, 34.68], [-6.06, 1.64, 34.68], [-4.27, 4.4, 34.08], [-9.46, 1.64, 34.08], [-5.31, 0.38, 33.44], [-2.38, 4.4, 33.48], [-5.3, 2.89, 33.44], [-0.12, 3.14, 33.44], [-7.56, 1.64, 33.48], [-0.12, 0.14, 33.44], [-7.82, 4.39, 33.34], [-2.63, 1.64, 33.34], [-1.74, 0.26, 32.36], [-9.52, 4.39, 32.36], [-1.74, 3.02, 32.36], [-6.92, 3.02, 32.36], [-4.33, 1.64, 32.36], [-6.93, 0.26, 32.36], [-0.85, 4.4, 31.38], [-6.03, 1.64, 31.38], [-3.36, 2.89, 31.27], [-6.29, 4.4, 31.24], [-3.36, 0.38, 31.27], [-8.54, 0.14, 31.27], [-1.1, 1.64, 31.24], [-8.55, 3.14, 31.27], [-4.42, 4.39, 30.62], [-9.59, 1.64, 30.61], [-7.82, 4.38, 30.07], [-2.67, 1.67, 30.01], [-0.95, 4.42, 29.44], [-6.05, 1.63, 29.4], [-1.97, 0.42, 28.79], [-9.43, 4.38, 28.92], [-1.94, 2.91, 28.77], [-7.14, 3.12, 28.81], [-4.17, 1.71, 28.8], [-7.19, 0.15, 28.9], [-4.55, 4.37, 28.72], [-9.65, 1.63, 28.64], [-8.71, 0.22, 27.84], [-6.25, 4.45, 27.64], [-8.73, 3.07, 27.77], [-3.69, 3.11, 27.61], [-1.08, 1.65, 27.74], [-3.74, 0.27, 27.67], [-7.97, 4.43, 26.83], [-2.7, 1.72, 26.55], [-0.07, 2.92, 26.64], [-3.0, 4.49, 26.73], [-0.17, 0.33, 26.61], [-5.38, 0.33, 26.92], [-8.13, 1.62, 26.56], [-5.33, 3.29, 26.49], [-1.29, 4.35, 26.12], [-6.16, 1.65, 25.97], [-9.69, 1.58, 25.76]], "relaxed_positions_A": [[-0.13, 0.73, 6.96], [-2.72, 4.78, 6.96], [-1.93, 0.93, 6.73], [-4.52, 4.57, 6.73], [-0.0, 3.65, 8.28], [-2.59, 1.86, 8.28], [-1.95, 3.68, 8.32], [-4.54, 1.84, 8.32], [-0.01, 0.91, 9.94], [-2.6, 4.6, 9.93], [-1.96, 0.93, 9.91], [-4.55, 4.58, 9.91], [-0.0, 3.67, 11.5], [-2.59, 1.84, 11.5], [-1.95, 3.67, 11.5], [-4.54, 1.84, 11.5], [-0.0, 0.92, 13.09], [-2.59, 4.59, 13.09], [-1.95, 0.92, 13.09], [-4.54, 4.59, 13.09], [-0.0, 3.67, 14.68], [-2.59, 1.84, 14.68], [-1.95, 3.67, 14.68], [-4.54, 1.84, 14.68], [-0.0, 0.92, 16.28], [-2.59, 4.59, 16.28], [-1.95, 0.92, 16.28], [-4.54, 4.59, 16.28], [-0.0, 3.67, 17.87], [-2.59, 1.84, 17.87], [-1.95, 3.67, 17.87], [-4.54, 1.84, 17.87], [-0.03, 0.91, 19.43], [-2.61, 4.59, 19.48], [-1.97, 0.92, 19.5], [-4.55, 4.58, 19.5], [-0.03, 3.66, 20.94], [-2.6, 1.84, 21.14], [-1.97, 3.69, 21.09], [-4.53, 1.84, 21.06], [-0.1, 0.85, 22.55], [-2.63, 4.6, 22.76], [-2.0, 0.93, 22.82], [-4.56, 4.6, 22.8], [-0.1, 3.47, 23.76], [-2.82, 1.94, 24.6], [-1.85, 3.62, 24.23], [-4.68, 1.86, 24.27], [-5.31, 0.73, 6.96], [-7.9, 4.78, 6.96], [-7.12, 0.93, 6.73], [-9.71, 4.57, 6.73], [-5.18, 3.65, 8.28], [-7.77, 1.86, 8.28], [-7.13, 3.68, 8.32], [-9.72, 1.84, 8.32], [-5.19, 0.91, 9.94], [-7.78, 4.6, 9.93], [-7.14, 0.93, 9.91], [-9.73, 4.58, 9.91], [-5.18, 3.67, 11.5], [-7.77, 1.84, 11.5], [-7.14, 3.67, 11.5], [-9.73, 1.84, 11.5], [-5.18, 0.92, 13.09], [-7.77, 4.59, 13.09], [-7.14, 0.92, 13.09], [-9.73, 4.59, 13.09], [-5.18, 3.67, 14.68], [-7.77, 1.84, 14.68], [-7.14, 3.67, 14.68], [-9.73, 1.84, 14.68], [-5.18, 0.92, 16.28], [-7.77, 4.59, 16.28], [-7.14, 0.92, 16.28], [-9.73, 4.59, 16.28], [-5.18, 3.67, 17.87], [-7.77, 1.84, 17.87], [-7.14, 3.67, 17.87], [-9.73, 1.84, 17.87], [-5.16, 0.92, 19.47], [-7.76, 4.6, 19.44], [-7.11, 0.91, 19.42], [-9.71, 4.61, 19.42], [-5.17, 3.68, 21.14], [-7.78, 1.85, 20.94], [-7.13, 3.67, 21.0], [-9.74, 1.83, 21.01], [-5.11, 0.94, 22.69], [-7.73, 4.62, 22.6], [-7.08, 0.89, 22.5], [-9.69, 4.61, 22.52], [-5.26, 3.69, 24.48], [-7.77, 2.09, 23.73], [-7.13, 3.72, 24.14], [-9.62, 1.82, 23.98], [-7.57, 4.39, 43.67], [-0.65, 4.39, 43.33], [-5.62, 1.64, 43.1], [-1.53, 0.29, 42.62], [-9.12, 4.39, 42.92], [-1.53, 2.98, 42.62], [-6.78, 3.1, 42.9], [-3.87, 1.64, 42.7], [-6.77, 0.17, 42.9], [-4.15, 4.39, 42.62], [-9.33, 1.64, 42.59], [-8.59, 0.32, 41.58], [-5.72, 4.39, 41.67], [-8.59, 2.96, 41.58], [-3.16, 3.02, 41.8], [-0.73, 1.64, 41.75], [-3.16, 0.26, 41.8], [-7.67, 4.4, 40.82], [-2.38, 1.64, 40.68], [-10.11, 2.92, 40.52], [-2.75, 4.39, 40.5], [-10.11, 0.36, 40.52], [-5.04, 0.14, 40.55], [-7.86, 1.64, 40.5], [-5.05, 3.14, 40.54], [-0.89, 4.39, 39.96], [-5.99, 1.64, 39.88], [-4.27, 4.39, 39.37], [-9.5, 1.64, 39.29], [-7.71, 4.39, 38.8], [-2.55, 1.64, 38.78], [-8.77, 0.38, 38.09], [-5.84, 4.39, 38.12], [-8.77, 2.89, 38.09], [-3.59, 3.14, 38.09], [-0.66, 1.64, 38.12], [-3.58, 0.14, 38.09], [-0.91, 4.39, 37.98], [-6.09, 1.64, 37.98], [-5.2, 0.26, 37.0], [-2.61, 4.39, 37.0], [-5.2, 3.02, 37.0], [-0.02, 3.02, 37.0], [-7.79, 1.64, 37.0], [-0.02, 0.26, 37.0], [-4.31, 4.39, 36.02], [-9.5, 1.64, 36.02], [-6.82, 2.89, 35.92], [-9.75, 4.39, 35.88], [-6.83, 0.38, 35.92], [-1.64, 0.14, 35.92], [-4.57, 1.64, 35.88], [-1.64, 3.14, 35.92], [-7.85, 4.39, 35.28], [-2.67, 1.64, 35.28], [-0.88, 4.39, 34.68], [-6.07, 1.64, 34.68], [-4.28, 4.39, 34.09], [-9.46, 1.64, 34.09], [-5.31, 0.38, 33.45], [-2.39, 4.39, 33.48], [-5.31, 2.89, 33.45], [-0.13, 3.14, 33.45], [-7.57, 1.64, 33.48], [-0.13, 0.14, 33.45], [-7.82, 4.39, 33.34], [-2.64, 1.64, 33.34], [-1.75, 0.26, 32.36], [-9.52, 4.39, 32.36], [-1.75, 3.02, 32.36], [-6.93, 3.02, 32.36], [-4.34, 1.64, 32.36], [-6.93, 0.26, 32.36], [-0.86, 4.39, 31.38], [-6.04, 1.64, 31.38], [-3.37, 2.89, 31.28], [-6.29, 4.39, 31.24], [-3.37, 0.38, 31.28], [-8.55, 0.14, 31.28], [-1.11, 1.64, 31.24], [-8.55, 3.14, 31.28], [-4.42, 4.39, 30.64], [-9.59, 1.64, 30.62], [-7.83, 4.38, 30.08], [-2.67, 1.66, 30.02], [-0.96, 4.42, 29.46], [-6.05, 1.63, 29.42], [-1.97, 0.42, 28.78], [-9.43, 4.38, 28.91], [-1.94, 2.91, 28.76], [-7.14, 3.12, 28.8], [-4.17, 1.7, 28.79], [-7.18, 0.15, 28.9], [-4.55, 4.37, 28.72], [-9.65, 1.63, 28.63], [-8.7, 0.22, 27.84], [-6.24, 4.45, 27.66], [-8.72, 3.07, 27.77], [-3.68, 3.11, 27.64], [-1.07, 1.64, 27.74], [-3.73, 0.27, 27.67], [-7.96, 4.43, 26.82], [-2.69, 1.71, 26.54], [-0.06, 2.91, 26.62], [-3.02, 4.47, 26.71], [-0.17, 0.33, 26.6], [-5.37, 0.3, 26.89], [-8.12, 1.61, 26.55], [-5.32, 3.28, 26.5], [-1.3, 4.34, 26.14], [-6.15, 1.65, 26.0], [-9.69, 1.57, 25.76]], "largest_force_eV_per_A": 0.064}, "notes_on_the_results": {"warnings": ["The slab of MgAl₂O₄ carries a field, by which its levels are put 0.30 eV lower at the interface than in its middle. The values are less sure for that.", "Alone, the slab of MgAl₂O₄ has states deep in its gap, as a face that isn't fully reconstructed does. Its bare levels, the dipole and the work may therefore be far from a real surface's."]}, "run_times": ["structure search with the learned potential PET-MAD and D3 (208 atoms): 643 s on 16 vCPUs (AMD EPYC).", "r²SCAN+rVV10 potentials and edges of a bulk crystal in our DFT code, 2 runs (4 to 14 atoms): 4 to 6 s each on 16 vCPUs (AMD EPYC, Intel Xeon).", "HSE06 band edges of a bulk crystal in our DFT code, 2 runs (4 to 14 atoms): 9 to 11 s each on 16 vCPUs (Intel Xeon).", "r²SCAN+rVV10 relaxation of a slab in our DFT code, 3 runs (96 to 208 atoms): 67 to 443 s each on 16 vCPUs (AMD EPYC).", "r²SCAN+rVV10 single point of a slab in our DFT code, 3 runs (96 to 208 atoms): 29 to 132 s each on 16 vCPUs (AMD EPYC)."]}